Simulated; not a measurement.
{"series": "Core-level shifts of the host's atoms around a guest on a site of S next to P on a site of S in bulk 2H-MoS₂", "what_changes": "the guest and the charge, and with them at times the shape or the kind of site", "about": "These values are gathered from the members' own records, and the series may have further members that aren't given here. A pair of members is compared in the methods that have both. The methods disagree on it if two put it in opposite orders, each by more than any stated margin, and it's otherwise too close to tell if one is within that margin. Signs are counted likewise. A percentage is null where the mean size is within the margin. Agreement between methods doesn't show that they're right.", "quantities": [{"quantity": "the Mo 3d shift of the defect's own Mo, or else of the one whose bonds it changes most, or if our count of bonds finds none, of the one within 5.5 Å that has the largest initial-state shift, against its own site in the perfect crystal (or, if it's on none, the mean of the sites), in eV", "methods_and_checks": ["Each is a ΔSCF shift in VASP, with a whole core hole, on r²SCAN's structure in a cell of 120 sites, and is positive for a higher binding energy. A small v is a vacancy. This method missed its lab check: r²SCAN's shifts of hosts' atoms were a mean 56% off those measured for the same bonds at surfaces, at interfaces and in films, mostly too large at charged defects and too small at neutral ones, and its shifts of guests were 89% off. That of Si–H in silicon had the wrong sign, and no metal's line was checked. In our test on one pair of gas molecules, the frozen core of this PAW file for Mo made the Mo 3d shift 7% larger than all-electron ΔSCF's in PySCF."], "members": [{"member": "C_S–P_S(-1)", "note": "The Mo is on or near a site of its own, 2.0 Å from the nearest part of the defect, and has 1 C at 2.01 Å, 4 S at 2.38 to 2.39 Å and 1 P at 2.43 Å.", "r²SCAN": -0.83, "HSE06": -0.86, "PBEsol": -0.81}, {"member": "Cl_S–P_S(0)", "note": "The Mo is on or near a site of its own, 2.4 Å from the nearest part of the defect, and has 4 S at 2.39 to 2.40 Å, 1 P at 2.43 Å and 1 Cl at 2.46 Å.", "r²SCAN": -0.09, "HSE06": -0.1, "PBEsol": -0.08}, {"member": "F_S–P_S(0)", "note": "The Mo is on or near a site of its own, 2.2 Å from the nearest part of the defect, and has 1 F at 2.23 Å, 4 S at 2.37 to 2.40 Å and 1 P at 2.41 Å. Another Mo's initial-state shift in r²SCAN is the other way, +0.35 eV against this one's -0.01.", "r²SCAN": -0.05, "HSE06": -0.04, "PBEsol": -0.05}, {"member": "N_S–P_S(0)", "note": "The Mo is on or near a site of its own, 2.0 Å from the nearest part of the defect, and has 1 N at 2.00 Å, 4 S at 2.37 to 2.39 Å and 1 P at 2.42 Å.", "r²SCAN": -0.13, "HSE06": -0.13, "PBEsol": -0.14}, {"member": "O_S–P_S(-1)", "note": "The Mo is on or near a site of its own, 2.1 Å from the nearest part of the defect, and has 1 O at 2.06 Å, 4 S at 2.39 to 2.42 Å and 1 P at 2.44 Å.", "r²SCAN": -0.48, "HSE06": -0.49, "PBEsol": -0.46}], "agreement": {"margin": 0.1, "all methods": {"on_each_member's_sign": {"agree": 3, "disagree": 0, "too_close_to_tell": 2}, "on_each_pair's_order": {"agree": 7, "disagree": 0, "too_close_to_tell": 3}}, "HSE06 against r²SCAN": {"on_each_member's_sign": {"agree": 3, "disagree": 0, "too_close_to_tell": 2}, "on_each_pair's_order": {"agree": 7, "disagree": 0, "too_close_to_tell": 3}, "mean_difference": -0.008, "mean_absolute_difference_as_percent_of_the_mean_size": 3.8, "mean_absolute_difference_in_changes_between_members_as_percent_of_their_mean_size": 4.6}, "PBEsol against r²SCAN": {"on_each_member's_sign": {"agree": 3, "disagree": 0, "too_close_to_tell": 2}, "on_each_pair's_order": {"agree": 7, "disagree": 0, "too_close_to_tell": 3}, "mean_difference": 0.008, "mean_absolute_difference_as_percent_of_the_mean_size": 3.8, "mean_absolute_difference_in_changes_between_members_as_percent_of_their_mean_size": 4.1}}}]}